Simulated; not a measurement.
{"material": "amorphous Y₄₂Al₃₂Si₂₆ oxide", "family": "silicate, aluminate and oxynitride glasses", "design": {"Al": 32, "Mg": 0, "Sr": 0, "La": 0, "Y": 42, "Sc": 0, "Ta": 0, "Ti": 0, "nitrogen": 0}, "nominal_atomic_percent": {"Y": 15.97, "Al": 12.17, "Si": 9.89, "O": 61.98}, "method": "One small cell of this glass, which a learned potential quenched from the melt. r²SCAN in the DFT code relaxed the atoms without spin, in a cell whose volume the potential had set, and HSE06 was run on the result. A gap lies between a cell's highest filled and lowest empty levels at Γ, so tail and defect states count. The formation energy is from the elements' crystals and O₂ and N₂ molecules, with no correction. The quench is many orders of magnitude faster than any real melt's, and the glass has no hydrogen or pores, so a deposited film may be denser or lighter. This composition may crystallise or unmix when it is really melted.", "check_against_measurements": "None of these values has been checked against measurements.", "atoms_in_the_cell": {"Al": 11, "O": 50, "Si": 7, "Y": 13}, "shows_crystalline_order": false, "formation_energy_ev_per_atom": -3.363, "r2scan_gap_ev": 4.16, "hse06_gap_ev": 5.227, "relaxation": {"converged": true, "steps": 8, "energy_change_ev": -0.076, "largest_force_left_ev_per_angstrom": 0.029}, "structure_from_the_learned_potential": {"cubic_cell_side_angstrom": 10.16, "positions_angstrom": {"Al": [[4.684, 1.756, 5.952], [8.065, 8.032, 4.011], [9.761, 10.042, 2.134], [7.37, 3.091, 6.416], [3.227, 7.267, 5.903], [1.873, 3.496, 8.975], [4.809, 4.833, 9.167], [4.953, 4.671, 5.852], [10.015, 3.078, 1.218], [2.842, 4.995, 3.719], [8.482, 5.511, 1.908]], "O": [[7.667, 6.922, 2.709], [1.158, 1.223, 5.839], [4.518, 3.184, 4.978], [1.453, 4.955, 8.185], [1.316, 3.764, 0.484], [9.401, 4.036, 2.523], [10.037, 6.582, 1.66], [3.386, 0.477, 10.03], [5.191, 5.158, 7.505], [3.584, 0.338, 2.95], [6.139, 1.933, 6.95], [5.379, 9.768, 8.432], [6.834, 4.773, 1.933], [7.165, 7.462, 5.447], [7.101, 0.454, 9.967], [4.441, 7.835, 6.982], [1.899, 6.403, 3.096], [7.288, 8.057, 8.524], [9.646, 1.078, 3.554], [1.624, 7.07, 6.575], [3.472, 1.817, 7.203], [9.808, 7.573, 4.295], [4.132, 5.09, 2.527], [8.076, 3.976, 7.808], [5.786, 8.518, 0.599], [1.722, 7.463, 9.821], [8.038, 9.552, 2.954], [0.379, 1.37, 1.223], [0.61, 4.743, 5.68], [9.677, 9.35, 7.964], [4.747, 0.154, 5.238], [6.703, 4.492, 5.518], [6.241, 3.824, 9.589], [1.161, 1.981, 8.406], [8.199, 9.831, 5.413], [9.515, 6.428, 7.453], [0.906, 8.927, 2.583], [5.117, 8.493, 3.355], [9.31, 9.308, 0.562], [8.379, 5.493, 10.082], [8.506, 2.251, 5.408], [8.766, 2.898, 10.102], [2.133, 9.72, 7.506], [2.131, 3.433, 3.297], [5.048, 2.017, 1.409], [4.336, 6.197, 10.147], [3.661, 5.688, 5.178], [3.591, 3.565, 9.362], [2.803, 8.569, 4.779], [6.832, 1.516, 3.638]], "Si": [[0.745, 5.722, 6.936], [0.58, 7.391, 2.934], [1.988, 1.141, 7.229], [3.95, 9.418, 4.061], [6.517, 9.154, 9.457], [7.851, 4.075, 9.449], [8.209, 0.926, 4.34]], "Y": [[6.219, 9.136, 6.464], [3.374, 8.654, 8.953], [7.374, 6.141, 7.095], [5.713, 3.381, 2.948], [2.736, 1.683, 1.543], [9.701, 7.574, 9.509], [9.395, 0.77, 9.356], [0.366, 2.963, 4.515], [5.047, 1.743, 9.234], [6.002, 0.094, 2.066], [0.416, 9.071, 6.051], [5.604, 6.669, 1.93], [2.288, 5.795, 0.843]]}}, "structure_relaxed_by_dft": {"cubic_cell_side_angstrom": 10.16, "positions_angstrom": {"Al": [[4.666, 1.782, 5.953], [8.073, 8.07, 4.036], [9.772, 10.041, 2.134], [7.369, 3.079, 6.408], [3.232, 7.267, 5.883], [1.867, 3.487, 8.972], [4.801, 4.839, 9.167], [4.961, 4.678, 5.857], [9.998, 3.078, 1.218], [2.843, 4.978, 3.711], [8.48, 5.527, 1.938]], "O": [[7.66, 6.933, 2.749], [1.173, 1.223, 5.843], [4.513, 3.203, 4.977], [1.479, 4.962, 8.192], [1.295, 3.755, 0.474], [9.405, 4.04, 2.529], [10.017, 6.596, 1.667], [3.357, 0.487, 10.011], [5.182, 5.167, 7.506], [3.608, 0.334, 2.942], [6.13, 1.927, 6.944], [5.351, 9.748, 8.451], [6.827, 4.796, 1.93], [7.155, 7.455, 5.465], [7.096, 0.447, 9.945], [4.441, 7.845, 6.956], [1.896, 6.394, 3.081], [7.267, 8.055, 8.516], [9.674, 1.08, 3.554], [1.646, 7.072, 6.599], [3.469, 1.855, 7.225], [9.823, 7.598, 4.294], [4.136, 5.079, 2.517], [8.068, 3.952, 7.814], [5.813, 8.515, 0.614], [1.717, 7.456, 9.826], [8.061, 9.577, 2.935], [0.379, 1.372, 1.222], [0.637, 4.738, 5.693], [9.703, 9.325, 7.977], [4.704, 0.168, 5.266], [6.715, 4.499, 5.527], [6.228, 3.826, 9.587], [1.165, 1.969, 8.406], [8.184, 9.792, 5.368], [9.529, 6.419, 7.452], [0.93, 8.922, 2.539], [5.14, 8.509, 3.411], [9.325, 9.321, 0.549], [8.369, 5.492, 10.062], [8.503, 2.224, 5.412], [8.73, 2.883, 10.126], [2.158, 9.728, 7.49], [2.125, 3.415, 3.297], [5.036, 2.014, 1.39], [4.328, 6.221, 10.129], [3.678, 5.698, 5.156], [3.582, 3.569, 9.391], [2.783, 8.565, 4.766], [6.833, 1.523, 3.628]], "Si": [[0.76, 5.725, 6.949], [0.589, 7.399, 2.931], [2.001, 1.15, 7.231], [3.949, 9.427, 4.076], [6.505, 9.143, 9.454], [7.838, 4.066, 9.454], [8.218, 0.909, 4.31]], "Y": [[6.198, 9.142, 6.472], [3.36, 8.632, 8.939], [7.396, 6.129, 7.084], [5.71, 3.382, 2.933], [2.722, 1.666, 1.544], [9.697, 7.568, 9.523], [9.396, 0.759, 9.349], [0.354, 2.973, 4.515], [5.038, 1.73, 9.234], [6.009, 0.094, 2.077], [0.436, 9.079, 6.064], [5.612, 6.669, 1.946], [2.292, 5.774, 0.833]]}}, "run_times": ["a learned potential's quench at 7 K/ps in LAMMPS, 4 melts to a run, 4 runs (397 to 400 atoms): 2,935 to 3,519 s each on 4 vCPUs (AMD EPYC, Intel Xeon).", "a learned potential's quench of 6 small cells in LAMMPS (79 atoms): 164 s on 4 vCPUs (Intel Xeon).", "r²SCAN relaxation, 6 runs (79 to 81 atoms): 19 to 61 s each on 16 vCPUs (AMD EPYC, Intel Xeon).", "r²SCAN single point, 6 runs (79 to 81 atoms): 6 to 23 s each on 16 vCPUs (AMD EPYC).", "HSE06 single point, 6 runs (79 to 81 atoms): 13 to 39 s each on 16 vCPUs (AMD EPYC, Intel Xeon)."]}